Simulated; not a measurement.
{"property": "how strain changes a point defect's energies", "host": "4H-SiC", "formula": "SiC", "defect": "Be on a site of Si paired with Mg on a site of Si", "symbol": "Be_Si–Mg_Si", "method": "Plane-wave PAW DFT, in a supercell of 400 sites with one k-point at Γ, Gaussian smearing of 0.01 eV and no symmetry, at 0 K and without vibrations, dispersion or spin–orbit coupling. Each charge starts from its own lowest site, structure and spin, which a search of many sites, rebonded shapes and random moves had found in r²SCAN and HSE06, without strain and with an older build. HSE06 relaxed the atoms to 0.005 eV/Å without strain, and to 0.01 at each strain of the series. DD-r²SCAN, r²SCAN and HSEsol each moved the atoms again, without strain. Each method has its own lattice and elastic constants, and its cutoff's middle is 390 eV in HSE06, 450 eV in DD-r²SCAN, 450 eV in r²SCAN and 570 eV in HSEsol. DD-r²SCAN is a dielectric-dependent global hybrid on r²SCAN, whose 15.1% of exact exchange is the inverse of r²SCAN's optical permittivity. G₀W₀ gives only the slope of the host's gap, on r²SCAN's orbitals and lattice and among 6×6×2 k-points. Each relaxed cell was searched for lower electronic states, with an open shell's net spin held. A strained one starts from the unstrained structure and magnetic order, so another form may come lower under strain. Dipoles come from the stress less the perfect supercell's, averaged over the defect's own symmetry. Charged formation energies have Kumagai and Oba's correction, with r²SCAN's static permittivity and its slope in the strain. Their dipoles take the band edge's own slope, in place of the program's estimated offset.", "known_error": "Against measurements, and as a share of their mean size, HSE06 missed the volumes of 12 dopants in Si, Ge, GaAs and diamond by 20% on average, the pressure shifts of 16 levels in Si, Ge, GaAs and InP by 19%, and the traceless dipoles of 6 defects in Si and diamond by 26%, with every clear sign right. Most of those levels' shifts are largely the band's own. No other host was checked, and so no oxide or nitride.", "definitions": "Strain and stress are positive in tension. The conventional cell's a lies along x and its b in the plane of x and y, and tensors are listed as xx, yy, zz, yz, xz and xy. The elastic dipole is minus the formation energy's slope in the strain, with the atoms' chemical potentials fixed. The relaxation volume is that energy's slope in the pressure, where 1 Å³ is 6.24 meV/GPa. It's the crystal's change of volume at a fixed number of sites. An atom's listed neighbours are only its nearest, and may leave out bonds that are over about a tenth longer. A charged defect's values depend on where its electrons go, and have the Fermi level tied to the valence band's top unless they name the conduction band. Where a strain splits either edge, dipoles and slopes take its mean, while the series takes the highest valence state and the lowest conduction one. Under biaxial strain the crystal is a film on the named plane with a free face, and under uniaxial stress a bar along the named direction with free sides, both by linear elasticity. Slopes are for the printed orientation under each equivalent plane or direction. The series takes at each sign the one that lowers the energy most, as if the defect could turn. Each charge is oriented and turned by itself, so the difference of two charges' printed slopes needn't be a level's. The values hold only for the printed form and its copies under the host's symmetry. Any form on an unlike site or along an unlike bond (basal instead of along c, or the reverse) wasn't strained, though it can lie close in energy and have slopes of the other sign.", "notes": ["At the charge -1: Another spin lay close in the search, so the spin is uncertain.", "At the charge -2: Another spin lay close in the search, so the spin is uncertain.", "By the search it can also take the charge -4 and -3, at which it wasn't strained.", "At a biaxial strain of -2% in HSE06, the charge 0 may have changed its form, as an atom moved 0.39 Å.", "DD-r²SCAN has no value for the charge -2, since its spin was shared out differently.", "At a biaxial strain of +2% in HSE06, the charge -2 may have changed its form, as an atom moved 0.18 Å, its spin moved and its energy is 26 meV lower than the stresses account for.", "At a biaxial strain of +2% in HSE06, the search took the charge -2 to another electronic state, 0.02 eV lower."], "host_crystal": {"space_group": "P6_3mc", "a_b_c_Å": {"HSE06": [3.073, 3.073, 10.056], "DD-r²SCAN": [3.069, 3.069, 10.048], "r²SCAN": [3.078, 3.078, 10.077], "HSEsol": [3.062, 3.062, 10.021]}, "volume_per_atom_Å3": {"HSE06": 10.28, "DD-r²SCAN": 10.25, "r²SCAN": 10.33, "HSEsol": 10.17}, "bulk_modulus_GPa": {"HSE06": 233, "DD-r²SCAN": 235, "r²SCAN": 227, "HSEsol": 238}, "elastic_constants_in_HSE06_GPa": {"C11": 528, "C12": 115, "C13": 58, "C33": 577, "C44": 171, "C66": 207}, "band_gap_eV": {"HSE06": 3.15, "DD-r²SCAN": 3.51, "r²SCAN": 2.61, "HSEsol": 3.09}, "gap_under_pressure_meV_per_GPa": {"HSE06": 2.4, "DD-r²SCAN": 3.0, "r²SCAN": 2.2, "HSEsol": 2.3, "G₀W₀": 4.4}, "dipole_to_add_per_unit_charge_for_the_conduction_band_in_HSE06_eV": [-2.6, -2.6, 6.7, 0.0, 0.0, 0.0]}, "states": [{"charge": 0, "net_spin_μB": 2, "structure_in_HSE06": {"point_group_within_0.04_Å": "1", "in_words": "One Be has 3 C at 1.78 to 1.82 Å, and lies 0.20 Å from a site of Si, which in the perfect crystal has 4 neighbours at a mean 1.89 Å. One Mg has 4 C at 2.13 to 2.16 Å, and lies 0.18 Å from a site of Si, which in the perfect crystal has 4 neighbours at a mean 1.89 Å. The host's other largest moves are C by 0.41 Å. The largest moments, in μB, are 0.42 on C, 0.39 on C, 0.27 on C and 0.26 on C.", "nearest_atoms_Å": ["Mg 0.64 1.25 -0.06", "Be -0.64 -1.25 0.06", "C -1.11 0.26 -0.77", "C 0.75 -2.16 -0.67", "C -0.80 -1.27 1.86", "C 2.46 0.40 -0.76", "C 0.73 1.40 2.08", "C 0.73 3.31 -0.72"]}, "Bader_charges_and_volumes_in_HSE06": "Be +1.65 e and 1.9 Å³; Mg +1.60 e and 5.5 Å³; the perfect host's C -2.87 e and 16.3 Å³; the perfect host's Si +2.87 e and 4.3 Å³", "elastic_dipole_eV": {"HSE06": [11.4, 2.0, 11.7, 1.3, 1.3, -3.8], "DD-r²SCAN": [11.6, 4.6, 12.0, 1.0, 1.0, -2.8], "r²SCAN": [10.1, 3.1, 11.3, 0.9, 0.8, -3.5], "HSEsol": [11.6, -0.9, 11.7, 1.6, 1.8, -4.8]}, "relaxation_volume_Å3": {"HSE06": 5.8, "DD-r²SCAN": 6.4, "r²SCAN": 5.8, "HSEsol": 5.1}, "slopes_of_the_formation_energy": {"meV_per_%_of_biaxial_strain": {"(0 0 1)": {"HSE06": -111, "DD-r²SCAN": -141, "r²SCAN": -112, "HSEsol": -83}}, "meV_per_%_of_strain_under_uniaxial_stress": {"[1 0 0]": {"HSE06": -101, "DD-r²SCAN": -98, "r²SCAN": -87, "HSEsol": -109}, "[1 1 0]": {"HSE06": 24, "DD-r²SCAN": -6, "r²SCAN": 13, "HSEsol": 56}, "[0 1 0]": {"HSE06": -55, "DD-r²SCAN": -64, "r²SCAN": -61, "HSEsol": -45}}}}, {"charge": -1, "net_spin_μB": 1, "structure_in_HSE06": {"point_group_within_0.04_Å": "1", "in_words": "One Be has 3 C at 1.78 to 1.82 Å and 1 C at 2.12 Å, and lies 0.21 Å from a site of Si, which in the perfect crystal has 4 neighbours at a mean 1.89 Å. One Mg has 4 C at 2.05 to 2.19 Å, and lies on a site of Si, which in the perfect crystal has 4 neighbours at a mean 1.89 Å. The host's other largest moves are C by 0.43 Å. The largest moments, in μB, are 0.42 on C, 0.16 on C and -0.15 on C.", "nearest_atoms_Å": ["Mg 0.64 1.27 -0.05", "Be -0.64 -1.27 0.05", "C -1.12 0.22 -0.80", "C 0.75 -2.18 -0.69", "C -0.80 -1.28 1.86", "C 0.72 1.36 2.00", "C -2.41 -2.11 -0.75", "C 0.72 3.27 -0.76", "C 2.47 0.37 -0.79"]}, "Bader_charges_and_volumes_in_HSE06": "Be +1.65 e and 1.9 Å³; Mg +1.62 e and 5.3 Å³", "elastic_dipole_eV": {"HSE06": [8.2, -2.3, 18.4, -0.6, 1.6, -4.9], "DD-r²SCAN": [8.3, 1.8, 18.6, -1.1, 1.0, -3.2], "r²SCAN": [6.8, -0.7, 18.3, -0.7, 0.9, -4.1], "HSEsol": [8.1, -4.1, 18.6, -0.4, 1.8, -5.5]}, "relaxation_volume_Å3": {"HSE06": 5.6, "DD-r²SCAN": 6.6, "r²SCAN": 5.8, "HSEsol": 5.1}, "relaxation_volume_with_the_Fermi_level_at_the_conduction_band_Å3": {"HSE06": 5.2, "DD-r²SCAN": 6.1, "r²SCAN": 5.4, "HSEsol": 4.7}, "slopes_of_the_formation_energy": {"meV_per_%_of_biaxial_strain": {"(0 0 1)": {"HSE06": -23, "DD-r²SCAN": -67, "r²SCAN": -29, "HSEsol": -2}}, "meV_per_%_of_strain_under_uniaxial_stress": {"[1 0 0]": {"HSE06": -72, "DD-r²SCAN": -65, "r²SCAN": -57, "HSEsol": -75}, "[1 1 0]": {"HSE06": 74, "DD-r²SCAN": 26, "r²SCAN": 54, "HSEsol": 94}, "[0 1 0]": {"HSE06": -28, "DD-r²SCAN": -41, "r²SCAN": -32, "HSEsol": -21}}}}, {"charge": -2, "net_spin_μB": 0, "structure_in_HSE06": {"point_group_within_0.1_Å": "1", "in_words": "One Mg has 4 C at 2.07 to 2.26 Å, and lies on a site of Si, which in the perfect crystal has 4 neighbours at a mean 1.88 Å. One Be has 3 C at 1.76 to 1.81 Å and 1 C at 2.09 Å, and lies 0.25 Å from a site of Si, which in the perfect crystal has 4 neighbours at a mean 1.88 Å. The host's other largest moves are C by 0.48 Å.", "nearest_atoms_Å": ["Be -0.79 -1.20 0.07", "Mg 0.79 1.20 -0.07", "C 0.74 -0.95 -0.77", "C -0.69 -1.36 1.88", "C -2.26 -0.46 -0.69", "C -0.86 2.25 -0.75", "C 0.85 1.27 2.01", "C -0.57 -3.12 -0.74", "C 2.53 2.22 -0.74"]}, "Bader_charges_and_volumes_in_HSE06": "Mg +1.63 e and 5.2 Å³; Be +1.65 e and 1.8 Å³", "elastic_dipole_eV": {"HSE06": [7.2, -2.0, 19.5, 2.6, -0.7, -9.4], "r²SCAN": [8.5, -1.6, 19.5, 2.0, -0.6, -6.5], "HSEsol": [6.5, -2.8, 19.5, 2.7, -0.7, -10.3]}, "relaxation_volume_Å3": {"HSE06": 5.7, "r²SCAN": 6.3, "HSEsol": 5.2}, "relaxation_volume_with_the_Fermi_level_at_the_conduction_band_Å3": {"HSE06": 5.0, "r²SCAN": 5.6, "HSEsol": 4.5}, "slopes_of_the_formation_energy": {"meV_per_%_of_biaxial_strain": {"(0 0 1)": {"HSE06": -14, "r²SCAN": -35, "HSEsol": 4}}, "meV_per_%_of_strain_under_uniaxial_stress": {"[1 0 0]": {"HSE06": -61, "r²SCAN": -74, "HSEsol": -55}, "[1 1 0]": {"HSE06": 121, "r²SCAN": 84, "HSEsol": 139}, "[0 1 0]": {"HSE06": -76, "r²SCAN": -51, "HSEsol": -78}}}}], "levels": [{"transition": "(0/-1)", "above_the_valence_band_eV": {"HSE06": 0.69, "DD-r²SCAN": 0.84, "r²SCAN": 0.41, "HSEsol": 0.65}, "growth_of_its_distance_from_the_valence_band_meV_per_GPa": {"HSE06": -1, "DD-r²SCAN": 1, "r²SCAN": 0, "HSEsol": 0}, "growth_of_its_distance_from_the_conduction_band_meV_per_GPa": {"HSE06": 3, "DD-r²SCAN": 2, "r²SCAN": 2, "HSEsol": 2}}, {"transition": "(-1/-2)", "notes": ["These charges' lowest forms are different centres, on unlike sites, along unlike axes or with their parts exchanged. So this level and its shifts hold only if the defect can move from one to the other."], "above_the_valence_band_eV": {"HSE06": 1.13, "r²SCAN": 0.86, "HSEsol": 1.1}, "growth_of_its_distance_from_the_valence_band_meV_per_GPa": {"HSE06": 1, "r²SCAN": 3, "HSEsol": 1}, "growth_of_its_distance_from_the_conduction_band_meV_per_GPa": {"HSE06": 2, "r²SCAN": -1, "HSEsol": 2}}], "agreement_of_the_methods": "Each of the defect's volumes and slopes has 3 to 4 methods. Of the 17 that aren't close to zero, they differ on the sign of 2 (the uniaxial slope for the charge 0 on [1 1 0] and the biaxial slope for the charge -2 on (0 0 1)), and their range is a median 29% of the largest size.", "series_in_HSE06": {"hydrostatic_pressure": {"volume_change_%": [-1.5, 0.0, 1.5], "pressure_GPa": [3.6, 0.0, -3.38], "band_gap_eV": [3.154, 3.146, 3.137], "charge_0": {"change_in_formation_energy_meV": [120, 0, -132], "mean_distance_from_Be_to_its_3_nearest_C_Å": [1.79, 1.804, 1.816], "mean_distance_from_Mg_to_its_4_nearest_C_Å": [2.135, 2.143, 2.153]}, "charge_-1": {"change_in_formation_energy_meV": [114, 0, -129], "mean_distance_from_Be_to_its_3_nearest_C_Å": [1.789, 1.804, 1.817], "mean_distance_from_Mg_to_its_4_nearest_C_Å": [2.124, 2.132, 2.14]}, "charge_-2": {"change_in_formation_energy_meV": [118, 0, -129], "mean_distance_from_Mg_to_its_4_nearest_C_Å": [2.127, 2.134, 2.144], "mean_distance_from_Be_to_its_3_nearest_C_Å": [1.778, 1.794, 1.807]}, "(0/-1)_above_the_valence_band_eV": [0.684, 0.689, 0.692], "(-1/-2)_between_different_centres_above_the_valence_band_eV": [1.131, 1.127, 1.127]}, "biaxial_strain_on_(0 0 1)": {"strain_%": [-2.0, -1.0, 0.0, 1.0, 2.0], "stress_GPa": [-13.71, -6.58, 0.0, 6.06, 11.62], "volume_change_per_unit_strain": 1.8, "band_gap_eV": [2.986, 3.073, 3.146, 3.145, 3.042], "rise_of_the_valence_top_beyond_its_mean_slope_meV": [14, 3, 0, 62, 158], "charge_0": {"change_in_formation_energy_meV": [49, 76, 0, -136, -313], "mean_distance_from_Be_to_its_3_nearest_C_Å": [1.754, 1.785, 1.804, 1.815, 1.825], "mean_distance_from_Mg_to_its_4_nearest_C_Å": [2.166, 2.141, 2.143, 2.153, 2.166]}, "charge_-1": {"change_in_formation_energy_meV": [-100, -15, 0, -118, -324], "mean_distance_from_Be_to_its_3_nearest_C_Å": [1.76, 1.787, 1.804, 1.816, 1.825], "mean_distance_from_Mg_to_its_4_nearest_C_Å": [2.13, 2.123, 2.132, 2.14, 2.153]}, "charge_-2": {"change_in_formation_energy_meV": [-147, -22, 0, -157, -463], "mean_distance_from_Mg_to_its_4_nearest_C_Å": [2.145, 2.133, 2.134, 2.147, 2.148], "mean_distance_from_Be_to_its_3_nearest_C_Å": [1.755, 1.775, 1.794, 1.807, 1.82]}, "(0/-1)_above_the_valence_band_eV": [0.54, 0.598, 0.689, 0.707, 0.678], "(-1/-2)_between_different_centres_above_the_valence_band_eV": [1.079, 1.12, 1.127, 1.088, 0.987]}, "uniaxial_stress_along_[1 0 0]_unless_another_is_named": {"strain_%": [-1.0, 0.0, 1.0], "stress_GPa": [-5.12, 0.0, 4.87], "volume_change_per_unit_strain": 0.71, "band_gap_eV": [3.04, 3.146, 3.068], "rise_of_the_valence_top_beyond_its_mean_slope_meV": [55, 0, 50], "charge_0": {"direction": ["[1 1 0]", null, "[1 0 0]"], "change_in_formation_energy_meV": [-62, 0, -115], "mean_distance_from_Be_to_its_3_nearest_C_Å": [1.792, 1.804, 1.805], "mean_distance_from_Mg_to_its_4_nearest_C_Å": [2.154, 2.143, 2.154]}, "charge_-1": {"direction": ["[1 1 0]", null, "[1 0 0]"], "change_in_formation_energy_meV": [-160, 0, -136], "mean_distance_from_Be_to_its_3_nearest_C_Å": [1.795, 1.804, 1.804], "mean_distance_from_Mg_to_its_4_nearest_C_Å": [2.135, 2.132, 2.144]}, "charge_-2": {"direction": ["[1 1 0]", null, "[0 1 0]"], "change_in_formation_energy_meV": [-262, 0, -186], "mean_distance_from_Mg_to_its_4_nearest_C_Å": [2.152, 2.134, 2.147], "mean_distance_from_Be_to_its_3_nearest_C_Å": [1.78, 1.794, 1.794]}, "(0/-1)_above_the_valence_band_eV": [0.591, 0.689, 0.668], "(-1/-2)_between_different_centres_above_the_valence_band_eV": [1.025, 1.127, 1.076]}}, "run_times": ["HSE06 relaxation and search for lower states of the perfect supercell, in the DFT code (400 atoms): 36 s on one H200.", "HSE06 relaxation and search for lower states, in the DFT code, 4 runs (400 atoms): 50 to 92 s each on one H100.", "HSE06 relaxations and searches for lower states under strain of the perfect supercell, in the DFT code, 4 runs (400 atoms): 63 to 113 s each on one H200.", "HSE06 relaxations and searches for lower states under strain of the perfect supercell, in the DFT code (400 atoms): 61 s on one H100.", "HSE06 relaxations and searches for lower states under strain, in the DFT code, 3 runs (400 atoms): 280 to 384 s each on one H100.", "DD-r²SCAN relaxation and search for lower states of the perfect supercell, in the DFT code (400 atoms): 45 s on one H100.", "DD-r²SCAN relaxation and search for lower states, in the DFT code, 3 runs (400 atoms): 86 to 112 s each on one H100.", "r²SCAN relaxation and search for lower states of the perfect supercell, in the DFT code (400 atoms): 122 s on 16 vCPUs (AMD EPYC).", "r²SCAN relaxation and search for lower states, in the DFT code, 3 runs (400 atoms): 683 to 902 s each on 16 vCPUs (Intel Xeon 6975P-C, Intel Xeon Platinum 8488C).", "HSEsol relaxation and search for lower states of the perfect supercell, in the DFT code (400 atoms): 53 s on one H100.", "HSEsol relaxation and search for lower states, in the DFT code, 3 runs (400 atoms): 68 to 134 s each on one H100."]}